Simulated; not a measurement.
{"step": "CF3* → CF2* + F*", "face": "Ir(111)", "method": "r²SCAN+rVV10 single points in two plane-wave PAW programs, our DFT code and VASP 6.6.1 (at 600 eV, mostly on its GW or hard potentials, with real-space projectors and from a rough start in RPBE), on a saddle and the minima on its two sides, as rev-vdW-DF2 made them from a learned potential's path. They share the slab of 96 atoms, the k-mesh and the smearing. Both values are without spin, so that they can be compared. rev-vdW-DF2 found no moment at the saddle, though r²SCAN may have a lower, magnetic state. The minima needn't be the lowest states of the reactants and products, and a star marks what is adsorbed. This tests the programs, and says nothing of the functional's own error.", "bonded": {"before": "C to 1 Ir", "top": "C to 1 Ir; F to 1 Ir", "after": "C to 1 Ir; F to 1 Ir"}, "top_above_the_minimum_before_it_eV": {"our DFT code": 0.285, "VASP": 0.289, "difference": "0.004 eV, 1.4% of their mean size"}, "top_above_the_minimum_after_it_eV": {"our DFT code": 0.252, "VASP": 0.249, "difference": "0.003 eV, 1.2% of their mean size"}, "run_times": ["r²SCAN+rVV10 single point on a slab in our DFT code, with a search for lower electronic states, 3 runs (100 atoms): 263 to 454 s each on 16 vCPUs (AMD EPYC)."]}